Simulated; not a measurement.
{"formula": "Sr2SiTe2S2", "space_group": "P2_1/m", "property": "Bader charges", "method": {"name": "r²SCAN+rVV10, with Bader's analysis of the density", "program": "our DFT code", "known_error": "In our tests on over 100 crystals, our DFT code's and VASP's mean charges of an element differed by 0.01 e in the median, and by about 0.3 e at most, in perchlorates, where our DFT code's match a calculation with all the electrons."}, "notes": ["A Bader charge is not an oxidation state: in a salt it's usually smaller, and in an alloy it also counts how the atoms share the space.", "Our own script averages the atoms' charges, and gives any maximum of the density on a bond between two like atoms of a non-metal or metalloid to those atoms.", "The values leave out spin–orbit coupling.", "The remaining notes are on the crystal's structure and ground state.", "The gap in r²SCAN+rVV10 is typically 20 to 30% too narrow, by our tests."], "structure": {"cell": {"a": 7.127, "b": 6.79, "c": 8.57, "beta": 107.42}, "sites": [["Sr", "2e", 0.2045, 0.25, 0.05], ["Sr", "2e", 0.217, 0.25, 0.5551], ["Si", "2e", 0.7834, 0.25, 0.6945], ["Te", "2e", 0.6057, 0.25, 0.9052], ["Te", "2e", 0.6044, 0.25, 0.3969], ["S", "4f", 0.0197, 0.5058, 0.2555]], "relaxed_in": "r²SCAN+rVV10", "starting_structure": "a guess, made by putting other elements into another crystal's structure, and relaxing or resizing it with learned potentials"}, "values": {"mean_charges_e": {"Sr": 1.54, "Si": 1.87, "Te": -1.01, "S": -1.46}, "mean_basin_volumes_Å3": {"Sr": 19.6, "Si": 9.8, "Te": 44.3, "S": 30.1}}, "ground_state": {"method": "r²SCAN+rVV10", "program": "our DFT code", "energy_above_hull_meV_per_atom": 0, "magnetic_order": "none"}, "run_times": {"this_property": ["Our DFT code, r²SCAN+rVV10 single point with Bader charges (14 atoms, 96 k-points): 16 s on 16 vCPUs (AMD EPYC)."]}}